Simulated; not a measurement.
{"material": "I4₁/amd WB(001) on P-3m1 CaMg₂As₂(0001)", "family": "metals on semiconductors and insulators", "design": {"substrate": "CaMg2As2", "film": "WB", "fit": 1}, "method": "One abrupt interface between two stoichiometric slabs in vacuum, at 0 K, with the film strained to the substrate. Indices are on the axes of each space group's standard setting. Each crystal was relaxed beforehand in r²SCAN+rVV10 in VASP. The learned potential PET-MAD ranked its faces and endings, and with D3 chose the arrangement, and but for magnetic metals and some other magnets set the film's thinning and inner displacements and each slab's far face, which DFT holds as they are. r²SCAN+rVV10 in our DFT code (PAW, 480 eV, dipole correction) relaxed up to 6 Å on each side of the interface, and the same atoms of each slab alone, for up to three pairs of endings. The values are those of the pair with the highest work of separation less the cost of its two cuts, which is the potential's less what the bare slabs gain in DFT. Band edges are those of the unstrained bulk crystals in HSE06, plus any spin–orbit shift from r²SCAN in VASP, lined up by the atoms' potentials in each slab's middle, and followed to the interface along any field there.", "check_against_measurements": {"summary": "The barriers were compared with published measurements on 249 pairs, whatever face was measured and with a pair's two barriers related by its measured gap, and were 0.45 eV off for electrons and 0.53 for holes (root mean square), with the largest misses on wide gaps. Their differences between two substrates under one metal beat predicting none, though for electrons only narrowly without the gaps of over 5 eV, but those between two metals on one substrate didn't: they were 0.44 eV off against 0.38, though 70% of those measured at 0.2 eV or more had the right sign. The works were compared with those of 62 pairs, mostly from liquid drops on ceramics or glass and then raised by 28% (the median by which the solid metals' calculated surface energies exceed their liquids' measured surface tensions), and were 0.76 J/m² too high on average, most of all on nitrides, SiC and diamond, and their differences were worse than predicting none (1.04 against 0.54 J/m²). The dipole is unchecked. Where two metals' barriers were calculated to differ by 0.65 eV or more, the measured difference was typically a third of that, so a ranking of metals is the calculation's, and may not hold in real contacts. The 25 electron barriers that were calculated at 0.6 eV or less, with 1.5 eV or more for holes, were 0.5 eV too low on average. About a fifth of the library was added after this comparison: most of its magnets, ordered alloys and semimetals, every crystal of over 24 atoms, and those with Pr, Nd or a noble gas. Eleven electron barriers with those metals, seven of them Cr's, were then 0.77 eV off, or 0.43 without Cr on BN, which was 2.2 eV too low. Three more were stopped unfinished.", "properties": {"electron barrier": {"bar": "missed, with an error in a change of substrate of 0.63 eV, against a bar of 0.40 and 1.31 for predicting no change", "least_change_taken_as_resolved": "0.65 eV"}, "hole barrier": {"bar": "missed, with an error in a change of substrate of 0.80 eV, against a bar of 0.40 and 1.71 for predicting no change", "least_change_taken_as_resolved": "0.8 eV"}}, "failed": {"a barrier's change between two metals on one substrate": "an error of 0.44 eV, against a bar of 0.40 and 0.38 for predicting no change", "work of separation": "an error in a change of 1.04 J/m², against a bar of 0.45 and 0.54 for predicting no change"}}, "known_limit": "Against measurements of liquid metals on crystals with a gap, this method's works of separation did worse than predicting no change. They are those of ideal, clean faces, and can be many times the measured ones, above all on diamond, SiC and nitrides.", "warnings": ["Nothing tests how far the two crystals would react in time, or whether this interface could be grown. Other faces, endings or oxygen contents can give very different values."], "caution": "Some of these results are doubtful; see the notes after them.", "substrate": {"formula": "CaMg2As2", "space_group": "P-3m1", "lattice_lengths_A": [4.335, 4.335, 7.099], "face": "(0001)", "cells_in_the_ending": 1, "outer_planes_before_relaxing": "Mg, As at 0.8 Å, Ca at 2.6 Å", "on_the_relaxed_bare_face": "each element's outermost atom lies at a depth of 0.0 Å for Mg, 0.6 Å for As and 2.5 Å for Ca", "hse06_gap_eV": 1.84, "r2scan_rvv10_gap_without_spin_orbit_coupling_eV": 1.64, "spin_orbit_coupling_included": true, "bare_ionisation_energy_eV": 3.96, "bare_electron_affinity_eV": 2.11}, "film": {"formula": "WB", "space_group": "I4_1/amd", "lattice_lengths_A": [3.123, 3.123, 16.836], "face": "(001)", "cells_in_the_ending": 1, "outer_planes_before_relaxing": "B, W at 0.7 Å, W at 2.5 Å", "on_the_relaxed_bare_face": "each element's outermost atom lies at a depth of 0.0 Å for B and 0.5 Å for W", "note": "The lattice lengths are the unstrained crystal's, and the bare levels the strained film's.", "bare_work_function_eV": 4.67}, "fit": "5 cells of WB(001) on 3 of CaMg₂As₂(0001), with [1-10] along [11-20], in 48.8 Å² and 105 atoms; the film is strained by +2.0% and −1.8% in the plane and +0.2% along its normal", "values": {"electron_barrier_eV": 0.53, "hole_barrier_eV": 1.31, "work_of_separation_J_per_m2": 1.29, "shortest_distance_across_A": 2.2, "interface_dipole_eV": 2.03}, "standard_errors": {}, "definitions": {"electron_barrier_eV": "The substrate's conduction edge less the Fermi level.", "hole_barrier_eV": "The Fermi level less the substrate's valence edge.", "work_of_separation_J_per_m2": "The energy to part the interface into two relaxed slabs, with the film still strained.", "shortest_distance_across_A": "The shortest distance between an atom of the substrate and one of the film.", "interface_dipole_eV": "How far joining raises the film's levels against the substrate's, from where a common vacuum level puts them."}, "search": ["the learned potential PET-MAD, with D3's dispersion, relaxed 32 placings, and has a work of separation of 1.37 J/m² for this one", "CaMg₂As₂ ends, before relaxing and in one cell of its face, in Mg, As at 0.8 Å, Ca at 2.6 Å", "WB ends, before relaxing and in one cell of its face, in B, W at 0.7 Å, W at 2.5 Å"], "other_endings": [], "bonding": "shortest distance across 2.20 Å (B–As, the film's atom first); contacts within 1.17 times their covalent radii and 0.7 Å of both atoms' shortest: B–As 2.0 per nm² at 2.20 Å, B–Mg 8.2 per nm² at 2.32–2.49 Å, W–Mg 6.1 per nm² at 2.77–3.05 Å, W–As 6.1 per nm² at 2.81–3.26 Å", "structure": {"cell_A": [[4.335, 0.0, 0.0], [-2.168, 11.264, 0.0], [0.0, 0.0, 46.08]], "symbols": "Mg As Ca As Mg Mg As Ca As Mg Mg As Ca As Mg Mg As Ca As Mg Mg As Ca As Mg Mg As Ca As Mg Mg As Ca As Mg Mg As Ca As Mg Mg As Ca As Mg B W W B B W W B B W W B B W W B B W W B B W W B B W W B B W W B B W W B B W W B B W W B B W W B B W W B B W W B B W W B", "substrate_atoms": 45, "positions_from_the_learned_potential_A": [[2.16, 1.26, 6.73], [-0.0, 2.51, 7.35], [0.0, 0.0, 9.19], [2.17, 1.25, 10.93], [0.0, 2.5, 11.75], [2.17, 1.25, 13.65], [0.0, 2.5, 14.47], [0.0, 0.0, 16.25], [2.17, 1.25, 18.03], [0.0, 2.5, 18.85], [2.17, 1.25, 20.75], [-0.0, 2.53, 21.52], [4.31, 0.09, 23.17], [2.15, 1.25, 24.7], [-0.04, 2.28, 25.93], [-0.0, 5.01, 6.73], [2.17, 6.26, 7.35], [2.17, 3.76, 9.19], [0.0, 5.01, 10.93], [2.17, 6.26, 11.75], [0.0, 5.01, 13.65], [2.17, 6.26, 14.47], [2.17, 3.75, 16.25], [0.0, 5.01, 18.03], [2.17, 6.26, 18.85], [0.0, 5.01, 20.75], [2.18, 6.28, 21.65], [2.17, 3.75, 23.32], [0.04, 4.9, 25.17], [2.19, 5.91, 26.09], [2.16, 8.77, 6.73], [-0.0, 10.02, 7.35], [0.0, 7.51, 9.19], [2.17, 8.76, 10.93], [0.0, 10.01, 11.75], [2.17, 8.76, 13.65], [0.0, 10.01, 14.47], [0.0, 7.51, 16.25], [2.17, 8.76, 18.03], [0.0, 10.01, 18.85], [2.17, 8.76, 20.75], [-0.01, 9.95, 21.62], [0.05, 7.4, 23.42], [1.62, 8.67, 26.24], [-0.55, 10.55, 26.18], [0.32, 2.74, 39.35], [2.49, 2.74, 38.86], [0.32, 2.74, 37.04], [0.32, 4.99, 36.4], [3.57, 3.86, 35.32], [1.4, 3.86, 34.62], [3.57, 3.87, 32.85], [1.4, 3.87, 32.15], [0.31, 5.0, 31.08], [2.47, 5.0, 30.42], [0.29, 4.99, 28.42], [2.46, 4.95, 28.18], [0.32, 7.24, 39.35], [2.49, 7.24, 38.86], [0.32, 7.24, 37.04], [0.32, 9.49, 36.4], [-0.77, 8.37, 35.32], [1.4, 8.37, 34.62], [-0.77, 8.36, 32.85], [1.4, 8.36, 32.14], [0.32, 9.48, 31.1], [2.5, 9.49, 30.42], [0.37, 9.49, 28.59], [-1.8, 9.53, 28.0], [2.48, 4.99, 39.35], [0.32, 4.99, 38.86], [2.49, 4.99, 37.04], [2.48, 7.24, 36.4], [1.4, 6.12, 35.32], [-0.77, 6.11, 34.62], [1.4, 6.11, 32.85], [-0.77, 6.11, 32.15], [2.48, 7.24, 31.09], [0.31, 7.23, 30.42], [2.47, 7.28, 28.56], [0.29, 7.24, 28.12], [2.48, 0.48, 39.35], [0.32, 0.48, 38.86], [2.49, 0.48, 37.04], [2.48, 2.74, 36.4], [1.4, 1.61, 35.32], [3.57, 1.61, 34.62], [1.4, 1.61, 32.85], [3.57, 1.61, 32.16], [2.48, 2.74, 31.08], [0.31, 2.76, 30.44], [2.48, 2.73, 28.63], [0.31, 2.72, 28.18], [2.48, 9.49, 39.35], [0.32, 9.49, 38.86], [2.49, 9.49, 37.04], [0.32, 0.48, 36.4], [1.4, 10.62, 35.32], [-0.77, 10.62, 34.62], [1.41, 10.61, 32.85], [-0.77, 10.61, 32.16], [0.32, 0.49, 31.09], [2.49, 0.46, 30.45], [0.33, 0.5, 28.64], [2.51, 0.49, 28.15]], "relaxed_positions_A": [[2.16, 1.26, 6.73], [-0.0, 2.51, 7.35], [0.0, 0.0, 9.19], [2.17, 1.25, 10.93], [0.0, 2.5, 11.75], [2.17, 1.25, 13.65], [0.0, 2.5, 14.47], [0.0, 0.0, 16.25], [2.17, 1.25, 18.03], [0.0, 2.5, 18.85], [2.17, 1.25, 20.75], [-0.0, 2.53, 21.5], [4.3, 0.1, 23.2], [2.15, 1.26, 24.71], [-0.0, 2.26, 25.94], [-0.0, 5.01, 6.73], [2.17, 6.26, 7.35], [2.17, 3.76, 9.19], [0.0, 5.01, 10.93], [2.17, 6.26, 11.75], [0.0, 5.01, 13.65], [2.17, 6.26, 14.47], [2.17, 3.75, 16.25], [0.0, 5.01, 18.03], [2.17, 6.26, 18.85], [0.0, 5.01, 20.75], [2.18, 6.28, 21.63], [2.17, 3.75, 23.34], [0.04, 4.9, 25.18], [2.2, 5.9, 26.11], [2.16, 8.77, 6.73], [-0.0, 10.02, 7.35], [0.0, 7.51, 9.19], [2.17, 8.76, 10.93], [0.0, 10.01, 11.75], [2.17, 8.76, 13.65], [0.0, 10.01, 14.47], [0.0, 7.51, 16.25], [2.17, 8.76, 18.03], [0.0, 10.01, 18.85], [2.17, 8.76, 20.75], [-0.01, 9.96, 21.6], [0.04, 7.39, 23.44], [1.62, 8.64, 26.21], [-0.54, 10.52, 26.17], [0.32, 2.73, 39.36], [2.48, 2.73, 38.87], [0.32, 2.73, 37.05], [0.32, 4.99, 36.41], [3.57, 3.86, 35.33], [1.4, 3.86, 34.63], [3.56, 3.86, 32.86], [1.4, 3.87, 32.16], [0.31, 4.99, 31.1], [2.47, 5.0, 30.43], [0.28, 4.98, 28.42], [2.45, 4.97, 28.22], [0.32, 7.24, 39.36], [2.48, 7.24, 38.87], [0.32, 7.24, 37.05], [0.32, 9.49, 36.41], [-0.77, 8.37, 35.33], [1.4, 8.37, 34.63], [-0.77, 8.36, 32.86], [1.41, 8.36, 32.15], [0.32, 9.48, 31.11], [2.5, 9.47, 30.42], [0.36, 9.47, 28.58], [-1.81, 9.51, 28.02], [2.48, 4.99, 39.36], [0.32, 4.99, 38.87], [2.48, 4.99, 37.05], [2.48, 7.24, 36.41], [1.4, 6.11, 35.33], [-0.77, 6.11, 34.63], [1.4, 6.11, 32.87], [-0.77, 6.11, 32.16], [2.48, 7.23, 31.1], [0.31, 7.23, 30.45], [2.45, 7.28, 28.55], [0.28, 7.24, 28.18], [2.48, 0.48, 39.36], [0.32, 0.48, 38.87], [2.48, 0.48, 37.05], [2.48, 2.73, 36.41], [1.4, 1.61, 35.33], [3.57, 1.61, 34.63], [1.4, 1.61, 32.86], [3.57, 1.61, 32.16], [2.48, 2.74, 31.1], [0.31, 2.76, 30.43], [2.47, 2.72, 28.62], [0.31, 2.71, 28.19], [2.48, 9.49, 39.36], [0.32, 9.49, 38.87], [2.48, 9.49, 37.05], [0.32, 0.48, 36.41], [1.4, 10.62, 35.33], [-0.77, 10.62, 34.63], [1.41, 10.61, 32.86], [-0.77, 10.62, 32.16], [0.32, 0.49, 31.1], [2.49, 0.46, 30.45], [0.34, 0.49, 28.64], [2.52, 0.48, 28.16]], "largest_force_eV_per_A": 0.071}, "notes_on_the_results": {"warnings": ["The joined cell has rearranged, moving an atom of As in CaMg₂As₂ by 1.2 Å, and another search could end elsewhere."]}, "run_times": ["structure search with the learned potential PET-MAD and D3 (105 atoms): 121 s on 16 vCPUs (AMD EPYC).", "r²SCAN+rVV10 potentials and edges of a bulk crystal in our DFT code (5 atoms): 8 s on 16 vCPUs (AMD EPYC).", "HSE06 band edges of a bulk crystal in our DFT code (5 atoms): 8 s on 16 vCPUs (AMD EPYC).", "r²SCAN+rVV10 relaxation of a slab in our DFT code, 3 runs (45 to 105 atoms): 36 to 211 s each on 16 vCPUs (Intel Xeon).", "r²SCAN+rVV10 single point of a slab in our DFT code, 3 runs (45 to 105 atoms): 87 to 269 s each on 16 vCPUs (Intel Xeon)."]}